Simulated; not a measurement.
{"series": "Single impacts of Xe at 25 eV on bare W(110), along the normal", "what_changes": "the aim", "about": "These values are gathered from the members' own records, and the series may have further members that aren't given here. A pair of members is compared in the methods that have both. The methods disagree on it if two put it in opposite orders, each by more than any stated margin, and it's otherwise too close to tell if one is within that margin. Signs are counted likewise. A percentage is null where the mean size is within the margin. Agreement between methods doesn't show that they're right.", "quantities": [{"quantity": "the share of its energy that the projectile takes away, in %", "methods_and_checks": ["Each value is from one trajectory of a neutral atom into a slab at rest, by Born–Oppenheimer dynamics in VASP in the functional that is named. In r²SCAN this method passed our check against measured scattering and trapping of noble gases on Pt and W, which doesn't test damage or sputtering. The periodic cells are small, which can change what leaves and the damage. Such cells were tested against much larger ones with Ar, on a learned potential. Where either cell lost an atom off its top, both lost as many in about 70%. The counts of broken bonds differed by 28% of their mean. Bonds are judged by distance."], "members": [{"member": "a point 0.1 Å from the highest W atom", "note": "In r²SCAN: The Xe is reflected, and keeps 2.55 eV (10.2% of its energy). Nothing else leaves within 417 fs. No bond is left broken or new.", "r²SCAN": 10.2}, {"member": "point 1 of an evenly scattered sequence", "note": "In r²SCAN: The Xe is reflected, and keeps 5.15 eV (20.6% of its energy). Nothing else leaves within 430 fs. No bond is left broken or new.", "r²SCAN": 20.6}]}, {"quantity": "the projectile's greatest depth beneath the host's highest atom, in Å", "methods_and_checks": ["Each value is from one trajectory of a neutral atom into a slab at rest, by Born–Oppenheimer dynamics in VASP in the functional that is named. In r²SCAN this method passed our check against measured scattering and trapping of noble gases on Pt and W, which doesn't test damage or sputtering."], "members": [{"member": "a point 0.1 Å from the highest W atom", "r²SCAN": -1.62}, {"member": "point 1 of an evenly scattered sequence", "r²SCAN": -1.29}]}, {"quantity": "the greatest kinetic energy of any of the slab's atoms, in eV", "methods_and_checks": ["Each value is from one trajectory of a neutral atom into a slab at rest, by Born–Oppenheimer dynamics in VASP in the functional that is named. In r²SCAN this method passed our check against measured scattering and trapping of noble gases on Pt and W, which doesn't test damage or sputtering."], "members": [{"member": "a point 0.1 Å from the highest W atom", "r²SCAN": 16.95}, {"member": "point 1 of an evenly scattered sequence", "r²SCAN": 11.92}]}, {"quantity": "the potential energy at the step with the greatest force on the projectile, in eV", "methods_and_checks": ["Single points in VASP on structures from one r²SCAN trajectory for each member, counted from the slab at rest and the projectile far away. All the methods share those structures, and what an impact leaves is partly chance, so their agreement doesn't make a jump between members a trend. No such energy has been checked against a measurement."], "members": [{"member": "a point 0.1 Å from the highest W atom", "r²SCAN": 16.15, "r²SCAN+rVV10": 15.8, "PBEsol": 15.08, "RPBE": 16.8}, {"member": "point 1 of an evenly scattered sequence", "r²SCAN": 13.38, "r²SCAN+rVV10": 13.02, "PBEsol": 12.32, "RPBE": 14.13}], "agreement": {"margin": 0.2, "all methods": {"on_each_member's_sign": {"agree": 2, "disagree": 0}, "on_each_pair's_order": {"agree": 1, "disagree": 0}}, "r²SCAN+rVV10 against r²SCAN": {"on_each_member's_sign": {"agree": 2, "disagree": 0}, "on_each_pair's_order": {"agree": 1, "disagree": 0}, "mean_difference": -0.355, "mean_absolute_difference_as_percent_of_the_mean_size": 2.4, "mean_absolute_difference_in_changes_between_members_as_percent_of_their_mean_size": 0.4}, "PBEsol against r²SCAN": {"on_each_member's_sign": {"agree": 2, "disagree": 0}, "on_each_pair's_order": {"agree": 1, "disagree": 0}, "mean_difference": -1.06, "mean_absolute_difference_as_percent_of_the_mean_size": 7.2, "mean_absolute_difference_in_changes_between_members_as_percent_of_their_mean_size": 0.4}, "RPBE against r²SCAN": {"on_each_member's_sign": {"agree": 2, "disagree": 0}, "on_each_pair's_order": {"agree": 1, "disagree": 0}, "mean_difference": 0.7, "mean_absolute_difference_as_percent_of_the_mean_size": 4.7, "mean_absolute_difference_in_changes_between_members_as_percent_of_their_mean_size": 3.6}}}]}